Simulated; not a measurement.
{"series": "Reactions with SiCl(CH3)3 in the gas: exchange of ligands, by its Si–Cl, at a precursor's H", "what_changes": "the precursor, which may be a fragment of one or the product of its earlier exchanges, and may never have been made", "about": "These values are gathered from the members' own records, and the series may have further members that aren't given here. A pair of members is compared in the methods that have both. The methods disagree on it if two put it in opposite orders, each by more than any stated margin, and it's otherwise too close to tell if one is within that margin. Signs are counted likewise. A percentage is null where the mean size is within the margin. Agreement between methods doesn't show that they're right.", "quantities": [{"quantity": "the reaction's enthalpy at 298 K, in kJ/mol", "methods_and_checks": ["Single points in def2-TZVPD in PySCF, on ωB97X-D3(BJ) structures (or in a few cases ωB97X-V's) that the learned potential OrbMol-v2 proposed, with harmonic thermal terms. Each is one reaction of free molecules in the gas, which was listed by rule, and the pair may react faster in another way. Against measurements on small molecules, ωB97M-V missed three of our five marks. Its reaction enthalpies are off by 7 kJ/mol on average (8%) in 27 cases with no transition metal, which passed, and by 20 (24%) in 14 with one, which missed. Its 16 rates of abstraction are off threefold on average, which passed. Its 12 other rates are off twentyfold, and their changes between like cases by 106%, which missed. The worst are its only two of transition metals: Ti(NMe2)4 with NH3 is ten million times too slow, for no known reason, and Fe(CO)4 with H2, which changes spin, 20,000 times too fast. Its 20 activation energies are off by 7 kJ/mol (42%), which missed. In that order CCSD(T), which lacks that Ti case, is off by 6%, 16%, elevenfold, eightfold and 21%. Four more cases have no calculated rate. Nearly all the rates are of silanes and germanes, and none is of Mo, W, Ru, Rh or Ir, nor of an exchange between centres, a silylation, an addition to an oxo or a transfer of O."], "members": [{"member": "SiH2I2 + SiCl(CH3)3 → SiHClI2 + SiH(CH3)3", "ωB97M-V": 27.2, "PW6B95-D3(BJ)": 24.8, "PBE0-D3(BJ)": 26.4, "r²SCAN-D4": 26.6}, {"member": "SiH3N(CH3)2 + SiCl(CH3)3 → SiH2ClN(CH3)2 + SiH(CH3)3", "ωB97M-V": 1.5, "PW6B95-D3(BJ)": 0.1, "PBE0-D3(BJ)": 0.8, "r²SCAN-D4": 0.8}], "agreement": {"margin": 4.0, "all methods": {"on_each_member's_sign": {"agree": 1, "disagree": 0, "too_close_to_tell": 1}, "on_each_pair's_order": {"agree": 1, "disagree": 0}}, "PW6B95-D3(BJ) against ωB97M-V": {"on_each_member's_sign": {"agree": 1, "disagree": 0, "too_close_to_tell": 1}, "on_each_pair's_order": {"agree": 1, "disagree": 0}, "mean_difference": -1.9, "mean_absolute_difference_as_percent_of_the_mean_size": 13.2, "mean_absolute_difference_in_changes_between_members_as_percent_of_their_mean_size": 3.9}, "PBE0-D3(BJ) against ωB97M-V": {"on_each_member's_sign": {"agree": 1, "disagree": 0, "too_close_to_tell": 1}, "on_each_pair's_order": {"agree": 1, "disagree": 0}, "mean_difference": -0.75, "mean_absolute_difference_as_percent_of_the_mean_size": 5.2, "mean_absolute_difference_in_changes_between_members_as_percent_of_their_mean_size": 0.4}, "r²SCAN-D4 against ωB97M-V": {"on_each_member's_sign": {"agree": 1, "disagree": 0, "too_close_to_tell": 1}, "on_each_pair's_order": {"agree": 1, "disagree": 0}, "mean_difference": -0.65, "mean_absolute_difference_as_percent_of_the_mean_size": 4.5, "mean_absolute_difference_in_changes_between_members_as_percent_of_their_mean_size": 0.4}}}, {"quantity": "the enthalpy of the fastest path's highest saddle over the free reactants at 298 K, in kJ/mol", "methods_and_checks": ["Single points in def2-TZVPD in PySCF, on ωB97X-D3(BJ) structures (or in a few cases ωB97X-V's) that the learned potential OrbMol-v2 proposed, with harmonic thermal terms. Each is one reaction of free molecules in the gas, which was listed by rule, and the pair may react faster in another way. Against measurements on small molecules, ωB97M-V missed three of our five marks. Its reaction enthalpies are off by 7 kJ/mol on average (8%) in 27 cases with no transition metal, which passed, and by 20 (24%) in 14 with one, which missed. Its 16 rates of abstraction are off threefold on average, which passed. Its 12 other rates are off twentyfold, and their changes between like cases by 106%, which missed. The worst are its only two of transition metals: Ti(NMe2)4 with NH3 is ten million times too slow, for no known reason, and Fe(CO)4 with H2, which changes spin, 20,000 times too fast. Its 20 activation energies are off by 7 kJ/mol (42%), which missed. In that order CCSD(T), which lacks that Ti case, is off by 6%, 16%, elevenfold, eightfold and 21%. Four more cases have no calculated rate. Nearly all the rates are of silanes and germanes, and none is of Mo, W, Ru, Rh or Ir, nor of an exchange between centres, a silylation, an addition to an oxo or a transfer of O."], "members": [{"member": "SiH2I2 + SiCl(CH3)3 → SiHClI2 + SiH(CH3)3", "ωB97M-V": 172.5, "PW6B95-D3(BJ)": 159.7, "PBE0-D3(BJ)": 158.5, "r²SCAN-D4": 166.5}, {"member": "SiH3N(CH3)2 + SiCl(CH3)3 → SiH2ClN(CH3)2 + SiH(CH3)3", "ωB97M-V": 158.2, "PW6B95-D3(BJ)": 147.9, "PBE0-D3(BJ)": 146.2, "r²SCAN-D4": 149.0}], "agreement": {"margin": 4.0, "all methods": {"on_each_member's_sign": {"agree": 2, "disagree": 0}, "on_each_pair's_order": {"agree": 1, "disagree": 0}}, "PW6B95-D3(BJ) against ωB97M-V": {"on_each_member's_sign": {"agree": 2, "disagree": 0}, "on_each_pair's_order": {"agree": 1, "disagree": 0}, "mean_difference": -11.5, "mean_absolute_difference_as_percent_of_the_mean_size": 7.0, "mean_absolute_difference_in_changes_between_members_as_percent_of_their_mean_size": 17.5}, "PBE0-D3(BJ) against ωB97M-V": {"on_each_member's_sign": {"agree": 2, "disagree": 0}, "on_each_pair's_order": {"agree": 1, "disagree": 0}, "mean_difference": -13.0, "mean_absolute_difference_as_percent_of_the_mean_size": 7.9, "mean_absolute_difference_in_changes_between_members_as_percent_of_their_mean_size": 14.0}, "r²SCAN-D4 against ωB97M-V": {"on_each_member's_sign": {"agree": 2, "disagree": 0}, "on_each_pair's_order": {"agree": 1, "disagree": 0}, "mean_difference": -7.6, "mean_absolute_difference_as_percent_of_the_mean_size": 4.6, "mean_absolute_difference_in_changes_between_members_as_percent_of_their_mean_size": 22.4}}}]}